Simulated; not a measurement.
{"series": "The size of Pt on a site of Al in crystals with a gap, at the charge +1", "what_changes": "the host", "about": "These values are gathered from the members' own records, and the series may have further members that aren't given here. A pair of members is compared in the methods that have both. The methods disagree on it if two put it in opposite orders, each by more than any stated margin, and it's otherwise too close to tell if one is within that margin. Signs are counted likewise. A percentage is null where the mean size is within the margin. Agreement between methods doesn't show that they're right.", "quantities": [{"quantity": "the relaxation volume with the Fermi level tied to the conduction band's edge, in Å³", "methods_and_checks": ["Plane-wave PAW DFT, from supercells' stresses, with each method on its own lattice. Against measurements, and as a share of their mean size, HSE06 missed the volumes of 12 dopants in Si, Ge, GaAs and diamond by 20% on average, the pressure shifts of 16 levels in Si, Ge, GaAs and InP by 19%, and the traceless dipoles of 6 defects in Si and diamond by 26%, with every clear sign right. Most of those levels' shifts are largely the band's own. No other host was checked, and so no oxide or nitride."], "members": [{"member": "wurtzite AlN", "HSE06": 12.4, "DD-r²SCAN": 12.5, "r²SCAN": 12.8}, {"member": "α-Al2O3", "HSE06": 14.7, "DD-r²SCAN": 14.4, "r²SCAN": 15.0}], "agreement": {"margin": 0.7, "all methods": {"on_each_member's_sign": {"agree": 2, "disagree": 0}, "on_each_pair's_order": {"agree": 1, "disagree": 0}}, "DD-r²SCAN against HSE06": {"on_each_member's_sign": {"agree": 2, "disagree": 0}, "on_each_pair's_order": {"agree": 1, "disagree": 0}, "mean_difference": -0.1, "mean_absolute_difference_as_percent_of_the_mean_size": 1.5, "mean_absolute_difference_in_changes_between_members_as_percent_of_their_mean_size": 17.4}, "r²SCAN against HSE06": {"on_each_member's_sign": {"agree": 2, "disagree": 0}, "on_each_pair's_order": {"agree": 1, "disagree": 0}, "mean_difference": 0.35, "mean_absolute_difference_as_percent_of_the_mean_size": 2.6, "mean_absolute_difference_in_changes_between_members_as_percent_of_their_mean_size": 4.3}}}]}